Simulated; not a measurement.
{"material": "P4₃2₁2 SiO₂(001) on I-4 ZnAl₂Se₄(100)", "family": "junctions of semiconductors and insulators", "design": {"substrate": "ZnAl2Se4", "film": "SiO2 P4_32_12", "fit": 1}, "method": "One abrupt interface between two stoichiometric slabs in vacuum, at 0 K, with the film strained to the substrate. Indices are on the axes of each space group's standard setting. Each crystal was relaxed beforehand in r²SCAN+rVV10 in VASP. The learned potential PET-MAD ranked its faces and endings, and with D3 chose the arrangement, and but for magnetic metals and some other magnets set the film's thinning and inner displacements and each slab's far face, which DFT holds as they are. r²SCAN+rVV10 in our DFT code (PAW, 480 eV, dipole correction) relaxed up to 6 Å on each side of the interface, and the same atoms of each slab alone, for up to three pairs of endings. The values are those of the pair with the highest work of separation less the cost of its two cuts, which is the potential's less what the bare slabs gain in DFT. Band edges are those of the unstrained bulk crystals in HSE06, plus any spin–orbit shift from r²SCAN in VASP, lined up by the atoms' potentials in each slab's middle, and followed to the interface along any field there.", "check_against_measurements": {"summary": "The valence offsets were compared with published measurements on 103 pairs, whatever face was measured, and the conduction offsets on 40, many of them derived from measured gaps. They were 0.91 and 0.93 eV off (root mean square). Half of the valence offsets were within 0.38 eV, but 19 missed by over 1 eV, and the worst by 3.9 eV. Sorted afterwards, those with a face that is said to be made neutral by a partly filled plane, or with a warning of a field, did no better than predicting no change, and those with a gap of over 6 eV were about 1.2 eV off. The work and the dipole are unchecked. About a fifth of the library was added after this comparison: most of its magnets, ordered alloys and semimetals, every crystal of over 24 atoms, and those with Pr, Nd or a noble gas.", "properties": {"valence offset": {"bar": "missed, with a mean error in a change of 0.92 eV, against a bar of 0.35 and 1.76 for predicting no change", "least_change_taken_as_resolved": "0.95 eV"}, "conduction offset": {"bar": "missed, with a mean error in a change of 0.70 eV, against a bar of 0.35 and 1.42 for predicting no change", "least_change_taken_as_resolved": "0.95 eV"}}}, "known_limit": "Our DFT code often warns that a k-mesh, which is shifted off Γ, lacks the crystal's symmetry. For 107 bulk crystals with that warning, the HSE06 gaps were within 0.1 eV of VASP's. Its effect on the slabs is untested.", "warnings": ["Only those faces of SiO₂ that have small cells were tried, so it may have one of lower energy.", "This form of SiO₂ is keatite, and not cristobalite.", "Nothing tests how far the two crystals would react in time, or whether this interface could be grown. Other faces, endings or oxygen contents can give very different values."], "caution": "Some of these results are doubtful; see the notes after them.", "substrate": {"formula": "ZnAl2Se4", "space_group": "I-4", "lattice_lengths_A": [5.543, 5.543, 10.852], "face": "(100)", "cells_in_the_ending": 1, "outer_planes_before_relaxing": "Se₂, ZnAl₂ at 1.5 Å, Se₄ at 2.8 Å (the cut goes through a plane of Se₄, and leaves it partly filled, with Se₂)", "on_the_relaxed_bare_face": "each element's outermost atom lies at a depth of 0.0 Å for Se, 1.3 Å for Al and 1.8 Å for Zn", "hse06_gap_eV": 3.23, "r2scan_rvv10_gap_without_spin_orbit_coupling_eV": 2.89, "spin_orbit_coupling_included": true, "bare_ionisation_energy_eV": 7.28, "bare_electron_affinity_eV": 4.05}, "film": {"formula": "SiO2", "space_group": "P4_32_12", "lattice_lengths_A": [7.518, 7.518, 8.595], "face": "(001)", "cells_in_the_ending": 1, "outer_planes_before_relaxing": "O, O at 0.5 Å, O at 0.8 Å, Si₃ at 1.3 Å (the cut goes through a plane of O₂, and leaves it partly filled, with O)", "on_the_relaxed_bare_face": "each element's outermost atom lies at a depth of 0.0 Å for O and 1.3 Å for Si", "note": "The lattice lengths are the unstrained crystal's, and the bare levels the strained film's.", "hse06_gap_eV": 7.59, "r2scan_rvv10_gap_without_spin_orbit_coupling_eV": 6.26, "spin_orbit_coupling_included": false, "bare_ionisation_energy_eV": 10.65, "bare_electron_affinity_eV": 3.05}, "fit": "2 cells of SiO₂(001) on 2 of ZnAl₂Se₄(100), with [1-10] along [001], in 120.3 Å² and 260 atoms; the film is strained by +4.3% and +2.1% in the plane and −3.8% along its normal", "values": {"valence_offset_eV": -3.09, "conduction_offset_eV": 1.27, "work_of_separation_J_per_m2": 1.1, "shortest_distance_across_A": 1.73, "interface_dipole_eV": 0.28, "alignment": "straddling (type I), with the lower conduction edge in ZnAl₂Se₄ and the higher valence edge in ZnAl₂Se₄"}, "standard_errors": {}, "definitions": {"valence_offset_eV": "The film's valence edge less the substrate's.", "conduction_offset_eV": "The film's conduction edge less the substrate's.", "work_of_separation_J_per_m2": "The energy to part the interface into two relaxed slabs, with the film still strained.", "shortest_distance_across_A": "The shortest distance between an atom of the substrate and one of the film.", "interface_dipole_eV": "How far joining raises the film's levels against the substrate's, from where a common vacuum level puts them."}, "search": ["the learned potential PET-MAD, with D3's dispersion, relaxed 64 placings of 2 pairs of endings, and has a work of separation of 1.62 J/m² for this one", "ZnAl₂Se₄ ends, before relaxing and in one cell of its face, in Se₂, ZnAl₂ at 1.5 Å, Se₄ at 2.8 Å (the cut goes through a plane of Se₄, and leaves it partly filled, with Se₂)", "SiO₂ ends, before relaxing and in one cell of its face, in O, O at 0.5 Å, O at 0.8 Å, Si₃ at 1.3 Å (the cut goes through a plane of O₂, and leaves it partly filled, with O)", "SiO₂ is chiral, and the search may have laid it in either hand"], "other_endings": ["in the same DFT with SiO₂ ending in O, O at 0.5 Å, O at 0.9 Å, Si₃ at 1.3 Å (the cut goes through a plane of O₂, and leaves it partly filled, with O), which ranks 0.33 J/m² behind: valence offset −4.17 eV, conduction offset +0.19 eV, dipole −0.66 eV and work of separation 1.20 J/m², with a bare ionisation energy of 10.79 eV for SiO₂ and O–Al nearest across (its joined cell's furthest atom, of Al, moved 2.09 Å; less sure, for states deep in a bare slab's gap, a rearranged joined cell, a rearranged bare slab and the start of a reaction or of mixing)"], "bonding": "shortest distance across 1.73 Å (O–Al, the film's atom first); contacts within 1.17 times their covalent radii and 0.7 Å of both atoms' shortest: O–Al 2.5 per nm² at 1.73–1.77 Å, O–Zn 0.8 per nm² at 1.90 Å, Si–Se 3.3 per nm² at 2.24–2.38 Å", "structure": {"cell_A": [[0.0, 10.852, 0.0], [-11.086, 0.0, 0.0], [0.0, 0.0, 51.84]], "symbols": "Se Se Zn Al Al Se Se Se Se Zn Al Al Se Se Se Se Zn Al Al Se Se Se Se Zn Al Al Se Se Se Se Zn Al Al Se Se Se Se Zn Al Al Se Se Se Se Zn Al Al Se Se Se Se Zn Al Al Se Se Se Se Zn Al Al Se Se Se Se Zn Al Al Se Se Se Se Zn Al Al Se Se Se Se Zn Al Al Se Se Se Se Zn Al Al Se Se Se Se Zn Al Al Se Se O O O Si Si Si O O O O O O Si Si Si O O O O O O Si Si Si O O O O O O Si Si Si O O O O O O Si Si Si O O O O O O Si Si Si O O O O O O Si Si Si O O O O O O Si Si Si O O O O O O Si Si Si O O O O O O Si Si Si O O O O O O Si Si Si O O O O O O Si Si Si O O O O O O Si Si Si O O O O O O Si Si Si O O O O O O Si Si Si O O O O O O Si Si Si O O O O O O Si Si Si O O O O O O Si Si Si O O O", "substrate_atoms": 98, "positions_from_the_learned_potential_A": [[-4.08, 1.28, 6.73], [-1.43, 4.14, 6.84], [-5.19, 0.46, 8.56], [-5.91, 4.98, 8.66], [-2.8, 2.65, 8.07], [-1.41, 6.88, 9.62], [-4.09, 9.42, 9.67], [-4.13, 3.95, 9.73], [-1.45, 1.47, 9.77], [-2.78, 5.45, 11.12], [-2.76, 10.84, 11.09], [-5.53, 8.15, 11.1], [-4.17, 1.41, 12.42], [-1.31, 3.99, 12.47], [-1.46, 9.42, 12.5], [-4.14, 6.86, 12.56], [-5.54, 0.0, 13.87], [-0.0, 5.43, 13.87], [-2.77, 2.71, 13.87], [-1.4, 6.86, 15.18], [-4.08, 9.42, 15.24], [-4.23, 3.99, 15.27], [-1.37, 1.43, 15.33], [-2.77, 5.43, 16.64], [-2.77, 0.0, 16.64], [-5.54, 8.14, 16.64], [-4.17, 1.43, 17.95], [-1.31, 3.99, 18.01], [-1.46, 9.42, 18.05], [-4.14, 6.86, 18.1], [-5.54, 0.0, 19.41], [-5.54, 5.43, 19.41], [-2.77, 2.71, 19.41], [-1.49, 6.79, 20.65], [-4.06, 9.44, 20.75], [-4.24, 3.97, 20.81], [-1.37, 1.43, 20.87], [-2.74, 5.33, 22.2], [-2.75, 10.83, 22.19], [-5.47, 8.1, 22.14], [-4.26, 1.47, 23.34], [-1.27, 3.87, 23.62], [-1.39, 9.42, 23.57], [-3.96, 6.93, 23.56], [-5.99, 0.33, 24.53], [-5.44, 5.72, 25.01], [-2.84, 2.57, 24.92], [-4.13, 4.04, 26.32], [-1.81, 0.78, 26.15], [-9.62, 1.28, 6.73], [-6.97, 4.14, 6.84], [-10.74, 0.46, 8.56], [-0.37, 4.98, 8.66], [-8.35, 2.65, 8.07], [-6.95, 6.88, 9.62], [-9.63, 9.42, 9.67], [-9.67, 3.95, 9.73], [-6.99, 1.47, 9.77], [-8.33, 5.45, 11.12], [-8.3, 10.84, 11.09], [-11.08, 8.15, 11.1], [-9.71, 1.41, 12.42], [-6.85, 3.99, 12.47], [-7.0, 9.42, 12.5], [-9.68, 6.86, 12.56], [0.0, 0.0, 13.87], [-5.54, 5.43, 13.87], [-8.31, 2.71, 13.87], [-6.95, 6.86, 15.18], [-9.63, 9.42, 15.24], [-9.77, 3.99, 15.27], [-6.91, 1.43, 15.33], [-8.31, 5.43, 16.64], [-8.31, 0.0, 16.64], [0.0, 8.14, 16.64], [-9.72, 1.43, 17.95], [-6.85, 3.99, 18.01], [-7.0, 9.42, 18.05], [-9.68, 6.86, 18.1], [0.0, 0.0, 19.41], [0.0, 5.43, 19.41], [-8.31, 2.71, 19.41], [-6.94, 6.86, 20.74], [-9.65, 9.38, 20.7], [-9.72, 4.05, 20.83], [-6.93, 1.4, 20.88], [-8.24, 5.44, 22.34], [-8.36, 10.78, 22.15], [-0.11, 8.14, 22.05], [-9.78, 1.37, 23.42], [-6.71, 4.17, 23.69], [-7.05, 9.3, 23.56], [-9.94, 6.91, 23.58], [-10.81, 10.67, 25.05], [-0.26, 5.53, 25.06], [-8.87, 2.55, 25.29], [-9.06, 4.93, 25.8], [-7.06, 1.36, 26.39], [-0.62, 3.02, 45.11], [-7.12, 3.41, 43.39], [-4.04, 6.86, 44.27], [-3.17, 5.78, 43.58], [-10.78, 2.66, 43.96], [-2.78, 9.73, 43.11], [-4.29, 9.33, 43.34], [-7.19, 0.61, 43.26], [-3.77, 4.36, 43.23], [-0.38, 1.97, 42.61], [-2.62, 0.37, 42.54], [-5.15, 2.22, 42.23], [-6.45, 1.32, 41.95], [-4.08, 3.38, 41.93], [-1.67, 1.48, 41.79], [-2.68, 2.71, 41.47], [-5.86, 0.02, 41.18], [-7.7, 1.96, 41.09], [-4.65, 4.39, 40.82], [-1.05, 0.81, 40.45], [-4.06, 9.08, 40.25], [-5.2, 10.2, 39.88], [-8.67, 2.37, 39.85], [-5.29, 5.5, 39.82], [-4.09, 6.54, 39.47], [-0.91, 4.07, 39.12], [-4.48, 0.53, 39.03], [-7.69, 2.75, 38.63], [-5.81, 4.72, 38.52], [-2.79, 2.4, 38.17], [-1.63, 3.47, 37.81], [-4.08, 1.48, 37.79], [-6.52, 3.47, 37.77], [-5.36, 2.4, 37.4], [-2.33, 4.72, 37.06], [-0.45, 2.75, 36.96], [-3.68, 0.51, 36.56], [-7.26, 4.06, 36.46], [-4.08, 6.53, 36.09], [-2.96, 5.41, 35.74], [-10.56, 2.37, 35.72], [-2.96, 10.19, 35.7], [-4.08, 9.06, 35.34], [-7.25, 0.68, 34.98], [-3.67, 4.22, 34.9], [-0.47, 2.0, 34.5], [-2.34, 0.04, 34.39], [-5.37, 2.36, 34.03], [-6.53, 1.28, 33.67], [-4.08, 3.27, 33.65], [-1.64, 1.28, 33.63], [-2.8, 2.35, 33.26], [-5.83, 0.03, 32.92], [-7.71, 1.99, 32.82], [-4.47, 4.24, 32.42], [-0.9, 0.68, 32.33], [-4.08, 9.07, 31.96], [-5.13, 10.26, 31.6], [-8.66, 2.4, 31.59], [-5.17, 5.44, 31.59], [-4.06, 6.56, 31.21], [-0.78, 4.12, 30.7], [-4.33, 0.68, 30.97], [-7.63, 2.82, 30.42], [-5.73, 4.75, 30.24], [-2.88, 2.61, 29.92], [-1.54, 3.4, 29.47], [-4.05, 1.53, 29.64], [-6.45, 3.5, 29.54], [-5.37, 2.35, 29.18], [-1.93, 4.63, 28.47], [-0.66, 2.26, 28.73], [-3.7, 0.42, 28.51], [-7.14, 4.16, 28.21], [-3.52, 6.7, 27.82], [-2.58, 5.5, 27.27], [-10.29, 2.19, 28.01], [-2.96, 10.21, 27.54], [-4.06, 9.13, 27.0], [-9.55, 10.02, 26.31], [-10.23, 2.24, 26.4], [-6.16, 8.45, 45.11], [-1.58, 8.84, 43.39], [-9.59, 1.44, 44.27], [-8.71, 0.35, 43.58], [-5.24, 8.08, 43.96], [-8.32, 4.31, 43.11], [-9.83, 3.9, 43.34], [-1.65, 6.04, 43.26], [-9.32, 9.79, 43.23], [-5.92, 7.4, 42.61], [-8.16, 5.8, 42.54], [-10.69, 7.65, 42.23], [-0.91, 6.75, 41.95], [-9.62, 8.8, 41.93], [-7.21, 6.91, 41.79], [-8.23, 8.13, 41.47], [-0.31, 5.45, 41.18], [-2.16, 7.38, 41.09], [-10.19, 9.82, 40.82], [-6.59, 6.24, 40.45], [-9.6, 3.65, 40.25], [-10.75, 4.77, 39.88], [-3.13, 7.79, 39.85], [-10.83, 0.07, 39.82], [-9.63, 1.12, 39.47], [-6.45, 9.5, 39.12], [-10.03, 5.95, 39.03], [-2.15, 8.18, 38.63], [-0.27, 10.14, 38.52], [-8.33, 7.82, 38.17], [-7.17, 8.9, 37.81], [-9.62, 6.9, 37.79], [-0.98, 8.9, 37.77], [-10.9, 7.82, 37.4], [-7.88, 10.15, 37.06], [-5.99, 8.18, 36.96], [-9.22, 5.93, 36.56], [-1.71, 9.49, 36.46], [-9.62, 1.1, 36.09], [-8.5, 10.83, 35.74], [-5.02, 7.8, 35.72], [-8.51, 4.76, 35.7], [-9.62, 3.64, 35.34], [-1.71, 6.1, 34.98], [-9.22, 9.65, 34.9], [-6.01, 7.43, 34.5], [-7.89, 5.46, 34.39], [-10.91, 7.78, 34.03], [-0.99, 6.7, 33.67], [-9.62, 8.7, 33.65], [-7.18, 6.71, 33.63], [-8.34, 7.78, 33.26], [-0.28, 5.46, 32.92], [-2.17, 7.42, 32.82], [-10.02, 9.67, 32.42], [-6.45, 6.11, 32.33], [-9.63, 3.65, 31.96], [-10.7, 4.81, 31.6], [-3.12, 7.82, 31.59], [-10.72, 0.01, 31.58], [-9.61, 1.14, 31.22], [-6.25, 9.72, 30.55], [-9.93, 6.06, 30.9], [-2.11, 8.21, 30.38], [-0.29, 10.22, 30.25], [-8.19, 7.99, 30.06], [-6.97, 8.84, 29.38], [-9.48, 7.07, 29.72], [-0.94, 8.93, 29.54], [-10.79, 7.91, 29.24], [-7.66, 9.77, 28.25], [-5.79, 7.96, 28.66], [-8.96, 6.15, 28.5], [-1.69, 9.42, 28.18], [-9.43, 0.87, 28.41], [-8.63, 10.72, 27.38], [-4.79, 7.68, 27.4], [-8.67, 4.66, 27.99], [-9.64, 3.56, 28.63], [-1.43, 5.98, 26.26], [-5.62, 6.97, 26.23]], "relaxed_positions_A": [[-4.08, 1.28, 6.73], [-1.43, 4.14, 6.84], [-5.19, 0.46, 8.56], [-5.91, 4.98, 8.66], [-2.8, 2.65, 8.07], [-1.41, 6.88, 9.62], [-4.09, 9.42, 9.67], [-4.13, 3.95, 9.73], [-1.45, 1.47, 9.77], [-2.78, 5.45, 11.12], [-2.76, 10.84, 11.09], [-5.53, 8.15, 11.1], [-4.17, 1.41, 12.42], [-1.31, 3.99, 12.47], [-1.46, 9.42, 12.5], [-4.14, 6.86, 12.56], [-5.54, 0.0, 13.87], [0.0, 5.43, 13.87], [-2.77, 2.71, 13.87], [-1.4, 6.86, 15.18], [-4.08, 9.42, 15.24], [-4.23, 3.99, 15.27], [-1.37, 1.43, 15.33], [-2.77, 5.43, 16.64], [-2.77, 0.0, 16.64], [-5.54, 8.14, 16.64], [-4.17, 1.43, 17.95], [-1.31, 3.99, 18.01], [-1.46, 9.42, 18.05], [-4.14, 6.86, 18.1], [-5.54, 0.0, 19.41], [-5.54, 5.43, 19.41], [-2.77, 2.71, 19.41], [-1.5, 6.8, 20.64], [-4.06, 9.44, 20.76], [-4.25, 3.96, 20.82], [-1.36, 1.44, 20.88], [-2.74, 5.33, 22.19], [-2.75, 10.83, 22.19], [-5.47, 8.11, 22.15], [-4.27, 1.48, 23.35], [-1.28, 3.87, 23.64], [-1.4, 9.41, 23.58], [-3.94, 6.95, 23.58], [-5.98, 0.32, 24.54], [-5.43, 5.73, 25.01], [-2.85, 2.57, 24.93], [-4.14, 4.04, 26.35], [-1.8, 0.79, 26.17], [-9.62, 1.28, 6.73], [-6.97, 4.14, 6.84], [-10.74, 0.46, 8.56], [-0.37, 4.98, 8.66], [-8.35, 2.65, 8.07], [-6.95, 6.88, 9.62], [-9.63, 9.42, 9.67], [-9.67, 3.95, 9.73], [-6.99, 1.47, 9.77], [-8.33, 5.45, 11.12], [-8.3, 10.84, 11.09], [-11.08, 8.15, 11.1], [-9.71, 1.41, 12.42], [-6.85, 3.99, 12.47], [-7.0, 9.42, 12.5], [-9.68, 6.86, 12.56], [0.0, 0.0, 13.87], [-5.54, 5.43, 13.87], [-8.31, 2.71, 13.87], [-6.95, 6.86, 15.18], [-9.63, 9.42, 15.24], [-9.77, 3.99, 15.27], [-6.91, 1.43, 15.33], [-8.31, 5.43, 16.64], [-8.31, 0.0, 16.64], [0.0, 8.14, 16.64], [-9.72, 1.43, 17.95], [-6.85, 3.99, 18.01], [-7.0, 9.42, 18.05], [-9.68, 6.86, 18.1], [0.0, 0.0, 19.41], [0.0, 5.43, 19.41], [-8.31, 2.71, 19.41], [-6.93, 6.88, 20.74], [-9.64, 9.37, 20.71], [-9.72, 4.04, 20.84], [-6.93, 1.4, 20.89], [-8.22, 5.44, 22.32], [-8.36, 10.78, 22.14], [-0.12, 8.14, 22.05], [-9.78, 1.37, 23.42], [-6.68, 4.19, 23.7], [-7.06, 9.29, 23.58], [-9.95, 6.9, 23.6], [-10.81, 10.64, 25.03], [-0.28, 5.54, 25.06], [-8.89, 2.54, 25.3], [-9.05, 4.94, 25.77], [-7.06, 1.36, 26.4], [-0.62, 3.03, 45.11], [-7.12, 3.42, 43.39], [-4.04, 6.87, 44.26], [-3.16, 5.78, 43.58], [-10.78, 2.66, 43.96], [-2.77, 9.74, 43.11], [-4.29, 9.33, 43.34], [-7.19, 0.62, 43.25], [-3.77, 4.37, 43.23], [-0.38, 1.97, 42.61], [-2.62, 0.37, 42.53], [-5.15, 2.23, 42.23], [-6.45, 1.32, 41.95], [-4.08, 3.38, 41.93], [-1.66, 1.48, 41.79], [-2.68, 2.71, 41.47], [-5.85, 0.03, 41.18], [-7.7, 1.96, 41.09], [-4.65, 4.4, 40.82], [-1.04, 0.81, 40.44], [-4.06, 9.08, 40.25], [-5.2, 10.2, 39.88], [-8.67, 2.37, 39.85], [-5.28, 5.5, 39.82], [-4.08, 6.55, 39.46], [-0.91, 4.08, 39.12], [-4.48, 0.53, 39.03], [-7.69, 2.76, 38.63], [-5.81, 4.72, 38.52], [-2.79, 2.4, 38.17], [-1.63, 3.48, 37.81], [-4.07, 1.48, 37.79], [-6.52, 3.47, 37.76], [-5.36, 2.4, 37.39], [-2.33, 4.72, 37.05], [-0.44, 2.76, 36.96], [-3.68, 0.51, 36.56], [-7.25, 4.07, 36.46], [-4.07, 6.53, 36.09], [-2.96, 5.41, 35.74], [-10.56, 2.38, 35.72], [-2.96, 10.19, 35.7], [-4.07, 9.07, 35.33], [-7.25, 0.68, 34.98], [-3.67, 4.23, 34.89], [-0.46, 2.01, 34.49], [-2.34, 0.04, 34.39], [-5.37, 2.36, 34.03], [-6.53, 1.28, 33.67], [-4.08, 3.28, 33.65], [-1.63, 1.28, 33.63], [-2.8, 2.36, 33.26], [-5.82, 0.04, 32.92], [-7.71, 2.0, 32.82], [-4.47, 4.25, 32.42], [-0.9, 0.69, 32.33], [-4.08, 9.08, 31.96], [-5.13, 10.27, 31.6], [-8.66, 2.4, 31.59], [-5.17, 5.44, 31.58], [-4.06, 6.56, 31.21], [-0.79, 4.11, 30.72], [-4.33, 0.68, 30.97], [-7.63, 2.82, 30.41], [-5.73, 4.75, 30.24], [-2.89, 2.61, 29.91], [-1.55, 3.41, 29.47], [-4.05, 1.53, 29.63], [-6.46, 3.5, 29.53], [-5.38, 2.35, 29.17], [-1.92, 4.64, 28.48], [-0.65, 2.26, 28.75], [-3.71, 0.41, 28.51], [-7.14, 4.16, 28.2], [-3.52, 6.7, 27.85], [-2.58, 5.5, 27.29], [-10.29, 2.19, 28.02], [-2.96, 10.21, 27.53], [-4.07, 9.13, 27.02], [-9.57, 10.02, 26.33], [-10.24, 2.25, 26.42], [-6.16, 8.45, 45.11], [-1.57, 8.84, 43.39], [-9.58, 1.44, 44.26], [-8.71, 0.36, 43.58], [-5.24, 8.09, 43.96], [-8.32, 4.31, 43.11], [-9.83, 3.9, 43.34], [-1.65, 6.04, 43.25], [-9.31, 9.79, 43.23], [-5.92, 7.4, 42.61], [-8.16, 5.8, 42.53], [-10.69, 7.65, 42.23], [-0.91, 6.75, 41.95], [-9.62, 8.81, 41.93], [-7.21, 6.91, 41.79], [-8.22, 8.14, 41.47], [-0.31, 5.45, 41.18], [-2.15, 7.39, 41.09], [-10.19, 9.82, 40.82], [-6.59, 6.24, 40.44], [-9.6, 3.66, 40.25], [-10.74, 4.77, 39.88], [-3.12, 7.8, 39.85], [-10.83, 0.08, 39.82], [-9.63, 1.12, 39.46], [-6.45, 9.5, 39.12], [-10.02, 5.96, 39.03], [-2.15, 8.18, 38.63], [-0.27, 10.15, 38.52], [-8.33, 7.83, 38.17], [-7.17, 8.9, 37.81], [-9.62, 6.91, 37.79], [-0.97, 8.9, 37.76], [-10.9, 7.83, 37.39], [-7.87, 10.15, 37.05], [-5.99, 8.18, 36.96], [-9.22, 5.94, 36.56], [-1.71, 9.49, 36.46], [-9.62, 1.11, 36.09], [-8.5, 10.84, 35.74], [-5.02, 7.8, 35.72], [-8.5, 4.76, 35.7], [-9.62, 3.64, 35.33], [-1.7, 6.11, 34.98], [-9.21, 9.65, 34.89], [-6.01, 7.43, 34.49], [-7.88, 5.47, 34.39], [-10.91, 7.79, 34.03], [-0.98, 6.71, 33.67], [-9.62, 8.7, 33.65], [-7.18, 6.71, 33.63], [-8.34, 7.78, 33.26], [-0.28, 5.46, 32.92], [-2.17, 7.42, 32.82], [-10.01, 9.67, 32.42], [-6.44, 6.11, 32.33], [-9.62, 3.65, 31.96], [-10.7, 4.81, 31.6], [-3.12, 7.82, 31.58], [-10.72, 0.01, 31.57], [-9.61, 1.14, 31.22], [-6.26, 9.71, 30.57], [-9.93, 6.05, 30.88], [-2.11, 8.21, 30.38], [-0.28, 10.21, 30.25], [-8.19, 7.98, 30.07], [-6.97, 8.84, 29.39], [-9.48, 7.06, 29.7], [-0.94, 8.93, 29.52], [-10.79, 7.91, 29.23], [-7.67, 9.77, 28.27], [-5.79, 7.96, 28.68], [-8.96, 6.14, 28.48], [-1.7, 9.42, 28.17], [-9.43, 0.87, 28.42], [-8.64, 10.72, 27.38], [-4.78, 7.68, 27.42], [-8.67, 4.66, 27.96], [-9.64, 3.57, 28.64], [-1.43, 5.98, 26.27], [-5.61, 6.96, 26.24]], "largest_force_eV_per_A": 0.047}, "notes_on_the_results": {"warnings": ["ZnAl₂Se₄'s bare levels, and so the dipole, are those of its partly filled plane, and may be far from a real surface's. So may the line-up, where the crystals hardly bond.", "Alone, the slab of SiO₂ has states deep in its gap, as a face that isn't fully reconstructed does. Its bare levels, the dipole and the work may therefore be far from a real surface's, and so may the line-up where the crystals hardly bond.", "The joined cell has rearranged, moving an atom of Se in ZnAl₂Se₄ by 1.3 Å and an atom of O in SiO₂ by 2.8 Å, and another search could end elsewhere.", "Alone, the slab of SiO₂ has rearranged, moving an atom of O by 3.1 Å. Its bare levels are that slab's, and the work is measured against it."]}, "run_times": ["structure search with the learned potential PET-MAD and D3 (260 atoms): 1,323 s on 16 vCPUs (AMD EPYC).", "r²SCAN+rVV10 potentials and edges of a bulk crystal in our DFT code, 2 runs (7 to 36 atoms): 7 to 17 s each on 16 vCPUs (AMD EPYC, Intel Xeon).", "HSE06 band edges of a bulk crystal in our DFT code (7 atoms): 12 s on 16 vCPUs (AMD EPYC).", "HSE06 band edges of a bulk crystal in our DFT code (36 atoms): 9 s on 60 vCPUs (AMD EPYC).", "r²SCAN+rVV10 relaxation of a slab in our DFT code, 6 runs (98 to 260 atoms): 70 to 2,955 s each on 16 vCPUs (Intel Xeon).", "r²SCAN+rVV10 single point of a slab in our DFT code, 5 runs (98 to 260 atoms): 83 to 300 s each on 16 vCPUs (Intel Xeon)."]}